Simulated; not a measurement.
{"formula": "K4HgBr6", "space_group": "P4/mnc", "property": "orbital make-up of the electronic states", "method": {"name": "r²SCAN+rVV10, with Löwdin's projections of the states", "program": "our DFT code", "known_error": "In our tests on 61 crystals, our DFT code and VASP agreed within 0.05 eV on a centre and 1 point on a share nine times in ten, but another choice of orbitals often changes a share by 10 to 60% of itself, and typically moves a centre by 0.1 eV, or by 0.3 for an early metal's d and 0.7 for a metal's p."}, "notes": ["Our DFT code projects the states on free atoms' orbitals, made orthogonal by Löwdin's method, and our own script averages over energy, so counts and shares are approximate.", "A shell's centre is the mean energy of the middle 80% of its filled states, over all its element's atoms, and its marks are the means around their 10% and 90% points. Its count includes its share of the bonds, so a formally empty shell has one too.", "Energies are from the valence-band top, and states are counted down to −17 eV. A shell may have gaps between its marks, so its centre is a mean and needn't be a level. Weight in a distant band can pull a mark far out, and the centre too.", "The shares of the highest filled and the lowest empty state are means over any states that are degenerate with them. Those within 0.3 eV can differ, since a flatter band nearby can outweigh that state.", "These states are calculated without spin–orbit coupling, which would split Br 4p and Hg 5d.", "The remaining notes are on the crystal's structure and ground state.", "The gap of a halide in r²SCAN+rVV10 is typically 25 to 35% too narrow, by our tests."], "caution": "Some of these results are doubtful; see the notes after them.", "structure": {"cell": {"a": 8.851, "c": 8.694}, "sites": [["K", "8g", 0.1534, 0.6534, 0.25], ["Hg", "2a", 0, 0, 0], ["Br", "4e", 0, 0, 0.2924], ["Br", "8h", 0.1283, 0.3266, 0]], "relaxed_in": "r²SCAN+rVV10", "starting_structure": "a guess, made by putting other elements into another crystal's structure, and relaxing or resizing it with learned potentials"}, "values": {"filled_shells": {"K 3p": {"electrons_per_atom": 6.0, "centre_eV": -12.07, "lower_mark_eV": -12.2, "upper_mark_eV": -12.0}, "Hg 5d": {"electrons_per_atom": 9.9, "centre_eV": -5.64, "lower_mark_eV": -6.2, "upper_mark_eV": -4.7}, "Br 4p": {"electrons_per_atom": 5.7, "centre_eV": -1.15, "lower_mark_eV": -2.5, "upper_mark_eV": -0.4}}, "shares_within_0.3_eV_of_the_valence_band_top_percent": {"Br 4p": 91, "Hg 5d": 7, "the rest": 2}, "shares_within_0.3_eV_of_the_conduction_band_bottom_percent": {"Br 4p": 37, "Hg 5d": 1, "the rest": 61}, "shares_of_the_highest_filled_state_percent": {"Br 4p": 90, "Hg 5d": 7, "the rest": 3}, "shares_of_the_lowest_empty_state_percent": {"Br 4p": 33, "Hg 5d": 1, "the rest": 65}}, "ground_state": {"method": "r²SCAN+rVV10", "program": "our DFT code", "energy_above_hull_meV_per_atom": 0, "magnetic_order": "none"}, "notes_on_the_results": {"notes": ["The highest energy at which K 3p holds most of the states is −11.84 eV, and the next band begins 5.50 eV above that.", "The rest of the states lies in shells that aren't named, such as most elements' outer s, or in no orbital, as between the atoms. At the conduction-band bottom it is so large that the named shells are a poor description. Most metals' empty p shells aren't projected on, so their neighbours' counts and shares take in part of that weight."]}, "run_times": {"this_property": ["Our DFT code, r²SCAN+rVV10 single point with density of states (22 atoms, 3×3×3 k-mesh, 7×7×7 k-mesh for the density of states): 25 s on 16 vCPUs (Intel Xeon)."]}}